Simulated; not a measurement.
{"formula": "LiZn4P3", "space_group": "R-3m", "property": "effective masses", "method": {"name": "r²SCAN without spin–orbit coupling or phonons, as the bare bands' conductivity masses, averaged over each edge's carriers at 300 K", "program": "The DFT code and BoltzTraP2 26.3.1"}, "notes": ["A carrier's mass is the harmonic mean over directions.", "The distance to the next band is the least at one k-point, among the states within 0.1 eV of the edge.", "Spin–orbit coupling splits a degenerate valence top, and can make the holes' density-of-states mass lighter.", "Coordinates of k are in the reciprocal axes of the conventional cell."], "caution": "Some of these results are doubtful; see the notes after them.", "structure": {"cell": {"a": 3.974, "c": 30.449}, "sites": [["Li", "3a", 0, 0, 0], ["Zn", "6c", 0, 0, 0.2004], ["Zn", "6c", 0, 0, 0.3987], ["P", "3b", 0, 0, 0.5], ["P", "6c", 0, 0, 0.2782]], "relaxed_in": "r²SCAN", "starting_structure": "a guess, made by putting other elements into another crystal's structure, and relaxing or resizing it with learned potentials"}, "values": {"electron_mass_mₑ": 0.26, "electron_density_of_states_mass_mₑ": 1.1, "effective_density_of_conduction_states_at_300_K_per_cm3": 2.7e+19, "conduction_bottom_at": "zone-boundary point k = (0.5, 0, 0.5)", "distance_to_the_next_conduction_band_eV": 0.99, "hole_mass_mₑ": 0.56, "hole_masses_by_direction_mₑ": {"in the ab plane": 0.43, "along c": 1.4}, "hole_density_of_states_mass_mₑ": 1.0, "effective_density_of_valence_states_at_300_K_per_cm3": 2.6e+19, "valence_top_at": "Γ", "distance_to_the_next_valence_band_eV": 0.0}, "ground_state": {"method": "r²SCAN", "program": "dft", "energy_above_hull_meV_per_atom": 31, "magnetic_order": "none"}, "notes_on_the_results": {"notes": ["Two bands meet at the valence top, to within 5 meV.", "The gap of these bands, 0.67 eV, is well under HSE06's with spin–orbit coupling, 1.13, so a light band's mass is probably too light.", "The remaining notes are on the crystal's structure and ground state.", "At its size, the gap in r²SCAN is typically 20 to 40% too narrow, by our tests, and can be under half the real one."], "on_the_method": {"known_error": "These bands' gap is far from HSE06's, which our tests don't cover, and a light band's mass can then be off by a factor of two or more."}}, "run_times": {"this_property": ["r²SCAN single point with band energies, 2 runs (8 atoms, 169 k-points): 10 s (bands at 49 k-points) and 11 s (bands at 186 k-points) on 4 vCPUs (Intel Xeon).", "r²SCAN single point with band energies, 4 runs (8 atoms, 169 k-points): from 6 s (bands at 260 k-points) to 19 s (bands at 320 k-points) on 16 vCPUs (Intel Xeon), summing to 49 s.", "BoltzTraP2, band interpolation and Boltzmann transport (8 atoms, 5 bands, 708 irreducible k-points): 44 s on 4 vCPUs (AMD EPYC).", "Together these used 17 vCPU-minutes."]}}